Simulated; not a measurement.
{"reaction": "Rh(EtCp)(CO)2 + AlCl3 → RhCl(CO)2 + Al(EtCp)Cl2", "what": "Exchange of ligands in the gas: EtCp on Rh changes places with Cl on the Al of AlCl3.", "abbreviations": {"EtCp": "ethylcyclopentadienyl, C7H9"}, "about": "One reaction of two uncharged molecules in the gas. The first is a precursor for atomic layer or chemical vapour deposition, a fragment of one or the product of its earlier exchanges, and the other a co-reactant, etchant, by-product or radical that it may meet. Such reactions run where doses overlap, and are only analogues of those on a surface. The reaction was listed by rule, so the same pair may react faster in another way, and its molecules may never have been made. Each is taken as a monomer, though some, such as BH3 and many of Al's, dimerise. Formulas show which atoms are joined, and no multiple bonds.", "method": {"program": "PySCF 2.15.1, in Gaussian basis sets with density fitting. Elements beyond Kr have scalar-relativistic core potentials, and lighter ones no relativity.", "search": "The learned potential OrbMol-v2 searched each molecule's shapes, conformers and spins. It sought the path from random guesses with the bonds half made, and by drawing the free molecules together, and followed each saddle down on both sides. Isomers of one complex are taken to interconvert freely.", "structures": "The lowest few forms of each molecule and the lowest path's saddles were relaxed in ωB97X-D3(BJ), in def2-TZVP with def2-SVP on C and H. So were that path's intermediates, and the reactants' complex and the deepest one where the potential binds them by over 34 kJ/mol, in one whole spin. That functional also gave the harmonic vibrations (by finite differences), the dipoles, the Mayer bond orders and the Hirshfeld charges, whose free atoms are spherical, spin-restricted Hartree–Fock ones.", "energies": "Single points on those structures in def2-TZVPD, with no counterpoise correction. ωB97M-V is the main method, and each molecule has the spin that is lowest in it. Open shells are unrestricted, and so is a singlet saddle, pair's complex or molecule with a partly filled d shell, where ωB97X-D3(BJ) finds that lower. Those states were tested for stability only in that functional, from which the others start. The d⁰ molecules of Cr, Ru and Os were tested too, unless a doubt says otherwise, but are taken as open shells only where all four functionals prefer that by 8 kJ/mol or more, since exact exchange favours it. Other singlet molecules are restricted and untested. r²SCAN has no exact exchange, and usually puts barriers too low. Spin–orbit coupling is left out, but for the levels of free O, OH and halogen atoms, which are from separate first-order PBE0 runs in our DFT code.", "thermal_terms": "Ideal gases at 1 bar, of rigid rotors with unscaled harmonic vibrations, each in one conformer. The entropy of modes under about 100 cm⁻¹ is damped by Grimme's formula. All the methods share these terms.", "rates": "Transition-state theory from the free reactants over each saddle, with Eckart's tunnelling. That is in series with their meeting, as hard spheres 5 Å across, and with the products' parting, by detailed balance with such a meeting (or for a single product, with its falling apart at kT/h). They're forward rates, in the limit of high pressure, with any complex in a steady state. An error of 10 kJ/mol changes one eightfold at 300 °C. The shared entropies' error can be tenfold too, and isn't in the spread."}, "known_errors": ["Against measurements on small molecules, ωB97M-V missed three of our five marks. Its reaction enthalpies are off by 7 kJ/mol on average (8%) in 27 cases with no transition metal, which passed, and by 20 (24%) in 14 with one, which missed. Its 16 rates of abstraction are off threefold on average, which passed. Its 12 other rates are off twentyfold, and their changes between like cases by 106%, which missed. The worst are its only two of transition metals: Ti(NMe2)4 with NH3 is ten million times too slow, for no known reason, and Fe(CO)4 with H2, which changes spin, 20,000 times too fast. Its 20 activation energies are off by 7 kJ/mol (42%), which missed. In that order CCSD(T), which lacks that Ti case, is off by 6%, 16%, elevenfold, eightfold and 21%. Four more cases have no calculated rate. Nearly all the rates are of silanes and germanes, and none is of Mo, W, Ru, Rh or Ir, nor of an exchange between centres, a silylation, an addition to an oxo or a transfer of O.", "In 47 random cases with a rate, most of them small, a separate search from other random starts gave one over ten times higher in 1 (2%), by 300,000 times, and over ten times lower in 2.", "DFT refines only the potential's lowest saddle for a stage, unless that fails. "], "molecules": {"Rh(EtCp)(CO)2": {"spin": "singlet", "reacting_bonds": ["Rh–C 2.22 Å, order 0.40; summed over that group's 5 donor atoms, 1.67"], "charges_e": ["Rh +0.21"], "dipole_D": 2.66, "symmetry_number": 1}, "AlCl3": {"spin": "singlet", "reacting_bonds": ["Al–Cl 2.07 Å, order 1.27"], "charges_e": ["Al +0.54"], "dipole_D": 0.0, "symmetry_number": 6}, "RhCl(CO)2": {"spin": "singlet", "reacting_bonds": ["Rh–Cl 2.24 Å, order 0.84"], "charges_e": ["Rh +0.27"], "dipole_D": 3.4, "symmetry_number": 1}, "Al(EtCp)Cl2": {"spin": "singlet", "reacting_bonds": ["Al–C 2.18 Å, order 0.49; summed over that group's 5 donor atoms, 2.16"], "charges_e": ["Al +0.45"], "dipole_D": 4.37, "symmetry_number": 1}}, "reaction_enthalpy_at_298_K_kJ_mol": {"ωB97M-V": 145.9, "PW6B95-D3(BJ)": 136.2, "PBE0-D3(BJ)": 139.2, "r²SCAN-D4": 147.7, "range": "11.5 kJ/mol, 8% of their mean size", "signs": "agree"}, "of_which_zero_point_kJ_mol": -0.1, "reaction_entropy_at_298_K_J_mol_K": 19.6, "ωB97M-V_reaction_free_energy_at_1_bar_kJ_mol": {"100 °C": 138.5, "200 °C": 136.5, "300 °C": 134.4, "400 °C": 132.3}, "paths": [{"whole_spin": "singlet", "tries": 88, "path": "The lowest found. A lower one may exist.", "stages": [{"saddle_between": "the reactants' complex and an intermediate with both the old and the new bonds, by descents on the potential, whose saddle is like this one", "imaginary_mode_cm-1": "103i", "enthalpy_over_the_free_reactants_at_298_K_kJ_mol": {"ωB97M-V": 14.0, "PW6B95-D3(BJ)": 8.0, "PBE0-D3(BJ)": 9.3, "r²SCAN-D4": 12.2, "range": "6.0 kJ/mol, 55% of their mean size", "signs": "agree"}, "of_which_zero_point_kJ_mol": -0.1, "entropy_at_298_K_J_mol_K": -186.4, "parting": ["Rh–C 2.23 Å, order 0.43; summed over that group's 5 donor atoms, 1.18", "Al–Cl 2.17 Å, order 0.88"], "forming": ["Rh–Cl 2.92 Å, order 0.25", "Al–C 2.08 Å, order 0.62; summed over that group's 5 donor atoms, 0.69"], "charge_on_the_first_reactants_atoms_e": 0.37, "structure_Å": "Rh 0.00 0.00 0.00; C -2.30 -2.67 0.16; H -3.16 -3.34 0.06; H -1.63 -2.85 -0.70; H -2.66 -1.63 0.09; C -1.55 -2.90 1.47; H -2.24 -2.74 2.32; H -1.23 -3.96 1.53; C -0.34 -2.02 1.65; C -0.36 -0.65 2.10; H -1.23 -0.12 2.50; C 0.96 -0.14 2.04; H 1.29 0.82 2.44; C 1.87 -1.23 1.65; H 2.80 -1.38 2.22; C 0.99 -2.37 1.43; H 1.33 -3.35 1.09; C -0.73 0.06 -1.78; O -1.19 0.10 -2.81; C -0.27 1.80 0.19; O -0.42 2.92 0.34; Al 2.93 -0.89 -0.11; Cl 1.68 -1.69 -1.68; Cl 3.25 1.20 -0.32; Cl 4.70 -2.04 0.06"}, {"saddle_between": "an intermediate with both the old and the new bonds and the products' complex, by descents in DFT", "imaginary_mode_cm-1": "72i", "enthalpy_over_the_free_reactants_at_298_K_kJ_mol": {"ωB97M-V": -0.5, "PW6B95-D3(BJ)": -2.8, "PBE0-D3(BJ)": -3.9, "r²SCAN-D4": 2.3, "range": "6.2 kJ/mol, of values near zero", "signs": "differ"}, "of_which_zero_point_kJ_mol": 1.0, "entropy_at_298_K_J_mol_K": -195.2, "parting": ["Rh–C 2.68 Å, order 0.23; summed over that group's 5 donor atoms, 0.41", "Al–Cl 2.21 Å, order 0.77"], "forming": ["Rh–Cl 2.41 Å, order 0.47", "Al–C 1.99 Å, order 0.83; summed over that group's 5 donor atoms, 1.07"], "other_bonds_between_the_two": ["Rh–Cl 2.58 Å, order 0.40"], "charge_on_the_first_reactants_atoms_e": 0.13, "structure_Å": "Rh 0.00 0.00 0.00; C -0.50 6.27 0.57; H -1.47 6.49 0.10; H -0.69 5.90 1.59; H 0.06 7.21 0.66; C 0.29 5.25 -0.25; H 1.25 5.03 0.27; H 0.57 5.67 -1.23; C -0.44 3.95 -0.48; C -1.20 3.22 0.55; H -1.85 3.77 1.24; C -1.75 2.03 -0.14; H -2.52 1.38 0.27; C -1.26 2.02 -1.44; H -1.51 1.29 -2.21; C -0.45 3.20 -1.63; H 0.08 3.45 -2.55; C 1.05 -0.95 -1.20; O 1.72 -1.50 -1.94; C -1.34 -1.26 -0.15; O -2.19 -2.01 -0.21; Al 0.22 2.43 1.71; Cl 1.06 3.67 3.17; Cl 1.77 1.60 0.36; Cl -0.53 0.51 2.47"}], "lowest_complexes_found": [{"what": "the reactants' complex", "enthalpy_over_the_free_reactants_at_298_K_kJ_mol": {"ωB97M-V": -119.0, "PW6B95-D3(BJ)": -115.5, "PBE0-D3(BJ)": -115.8, "r²SCAN-D4": -108.5, "range": "10.5 kJ/mol, 9% of their mean size", "signs": "agree"}, "entropy_at_298_K_J_mol_K": -187.4, "parting": ["Rh–C 2.19 Å, order 0.45; summed over that group's 5 donor atoms, 1.97", "Al–Cl 2.13 Å, order 1.09"], "forming": ["Rh–Cl 3.70 Å, order 0.03", "Al–C 3.12 Å, order 0.05"], "other_bonds_between_the_two": ["Rh–Al 2.52 Å, order 0.42"], "charge_on_the_first_reactants_atoms_e": 0.48}, {"what": "an intermediate with both the old and the new bonds", "enthalpy_over_the_free_reactants_at_298_K_kJ_mol": {"ωB97M-V": -31.5, "PW6B95-D3(BJ)": -31.7, "PBE0-D3(BJ)": -35.0, "r²SCAN-D4": -28.1, "range": "6.9 kJ/mol, 22% of their mean size", "signs": "agree"}, "entropy_at_298_K_J_mol_K": -178.2, "parting": ["Rh–C 2.40 Å, order 0.34; summed over that group's 5 donor atoms, 0.70", "Al–Cl 2.22 Å, order 0.72"], "forming": ["Rh–Cl 2.41 Å, order 0.48", "Al–C 2.02 Å, order 0.72; summed over that group's 5 donor atoms, 0.95"], "charge_on_the_first_reactants_atoms_e": 0.24}]}], "rates": {"°C": [100, 200, 300, 400], "log10_rate_constant_cm3_per_molecule_and_s": {"ωB97M-V": [-29.0, -24.7, -21.8, -19.8], "PW6B95-D3(BJ)": [-27.7, -23.6, -20.9, -19.0], "PBE0-D3(BJ)": [-28.1, -23.9, -21.2, -19.3], "r²SCAN-D4": [-29.3, -24.9, -22.0, -19.9], "range": [1.6, 1.3, 1.1, 0.9]}, "ωB97M-V_log10_chance_per_collision": [-19.4, -15.1, -12.3, -10.3], "ωB97M-V_limited_at_300_°C_by": "the products' parting, so this is only a ceiling, and the need to line up can make the real rate far lower", "ωB97M-V_tunnelling_factor_at_the_highest_saddle": [1.0, 1.0, 1.0, 1.0]}, "run_times": ["search over shapes, conformers and spins, with the learned potential OrbMol-v2, 4 runs (4 to 21 atoms): 13 to 160 s each on 4 vCPUs (AMD EPYC, Intel Xeon).", "ωB97X-D3(BJ) relaxations and vibrations, and single points in four functionals, in PySCF, 2 runs (19 to 21 atoms): 1,912 to 4,668 s each on 8 vCPUs (AMD EPYC).", "ωB97X-D3(BJ) relaxations and vibrations, and single points in four functionals, in PySCF (4 atoms): 68 s on 4 vCPUs (AMD EPYC).", "ωB97X-D3(BJ) relaxations and vibrations, and single points in four functionals, in PySCF (6 atoms): 1,873 s on 16 vCPUs (AMD EPYC).", "search for a reaction's path, with the learned potential OrbMol-v2 (25 atoms): 1,522 s on 16 vCPUs (AMD EPYC).", "ωB97X-D3(BJ) saddle search and vibrations, and single points in four functionals, in PySCF, 2 runs (25 atoms): 5,750 to 14,100 s each on 16 vCPUs (AMD EPYC).", "ωB97X-D3(BJ) relaxation of a complex, its vibrations, and single points in four functionals, in PySCF, 2 runs (25 atoms): 6,706 to 10,748 s each on 16 vCPUs (AMD EPYC)."]}